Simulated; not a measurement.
{"property": "how strain changes a point defect's energies", "host": "silicon", "formula": "Si", "defect": "N on a site of Si paired with Zn on a site of Si", "symbol": "N_Si–Zn_Si", "method": "Plane-wave PAW DFT, in a supercell of 256 sites with one k-point away from Γ, Gaussian smearing of 0.01 eV and no symmetry, at 0 K and without vibrations, dispersion or spin–orbit coupling. Each charge starts from its own lowest site, structure and spin, which a search of many sites, rebonded shapes and random moves had found in r²SCAN and HSE06, without strain and with an older build. HSE06 relaxed the atoms to 0.005 eV/Å without strain, and to 0.01 at each strain of the series. DD-r²SCAN and r²SCAN each moved the atoms again, without strain. Each method has its own lattice and elastic constants, and its cutoff's middle is 510 eV in HSE06, 570 eV in DD-r²SCAN and 570 eV in r²SCAN. DD-r²SCAN is a dielectric-dependent global hybrid on r²SCAN, whose 8.5% of exact exchange is the inverse of r²SCAN's optical permittivity. G₀W₀ gives only the slope of the host's gap, on r²SCAN's orbitals and lattice and among 6×6×6 k-points, and warned that its gap or screening isn't converged. Each relaxed cell was searched for lower electronic states, with an open shell's net spin held. A strained one starts from the unstrained structure and magnetic order, so another form may come lower under strain. Dipoles come from the stress less the perfect supercell's, averaged over the defect's own symmetry. Charged formation energies have Kumagai and Oba's correction, with r²SCAN's static permittivity and its slope in the strain. Their dipoles take the band edge's own slope, in place of the program's estimated offset.", "known_error": "Against measurements, and as a share of their mean size, HSE06 missed the volumes of 12 dopants in Si, Ge, GaAs and diamond by 20% on average, the pressure shifts of 16 levels in Si, Ge, GaAs and InP by 19%, and the traceless dipoles of 6 defects in Si and diamond by 26%, with every clear sign right. Most of those levels' shifts are largely the band's own. No other host was checked, and so no oxide or nitride.", "definitions": "Strain and stress are positive in tension. The conventional cell's a lies along x and its b in the plane of x and y, and tensors are listed as xx, yy, zz, yz, xz and xy. The elastic dipole is minus the formation energy's slope in the strain, with the atoms' chemical potentials fixed. The relaxation volume is that energy's slope in the pressure, where 1 Å³ is 6.24 meV/GPa. It's the crystal's change of volume at a fixed number of sites. An atom's listed neighbours are only its nearest, and may leave out bonds that are over about a tenth longer. A charged defect's values depend on where its electrons go, and have the Fermi level tied to the valence band's top unless they name the conduction band. Where a strain splits either edge, dipoles and slopes take its mean, while the series takes the highest valence state and the lowest conduction one. Under biaxial strain the crystal is a film on the named plane with a free face, and under uniaxial stress a bar along the named direction with free sides, both by linear elasticity. Slopes are for the printed orientation under each equivalent plane or direction. The series takes at each sign the one that lowers the energy most, as if the defect could turn. Each charge is oriented and turned by itself, so the difference of two charges' printed slopes needn't be a level's.", "notes": ["At a volume change of +1.5% in HSE06, the charge 0 may have changed its form, as an atom moved 0.34 Å.", "At a biaxial strain of +2% in HSE06, the charge 0 may have changed its form, as an atom moved 0.43 Å."], "host_crystal": {"space_group": "Fd-3m", "a_b_c_Å": {"HSE06": [5.439, 5.439, 5.439], "DD-r²SCAN": [5.438, 5.438, 5.438], "r²SCAN": [5.444, 5.444, 5.444]}, "volume_per_atom_Å3": {"HSE06": 20.11, "DD-r²SCAN": 20.1, "r²SCAN": 20.17}, "bulk_modulus_GPa": {"HSE06": 98, "DD-r²SCAN": 99, "r²SCAN": 97}, "elastic_constants_in_HSE06_GPa": {"C11": 169, "C12": 63, "C44": 81}, "band_gap_eV": {"HSE06": 1.14, "DD-r²SCAN": 1.13, "r²SCAN": 0.77}, "gap_under_pressure_meV_per_GPa": {"HSE06": -17.8, "DD-r²SCAN": -17.0, "r²SCAN": -17.7, "G₀W₀": -15.4}, "dipole_to_add_per_unit_charge_for_the_conduction_band_in_HSE06_eV": [-1.7, -1.7, -1.7, 0.0, 0.0, 0.0]}, "states": [{"charge": 0, "net_spin_μB": 1, "structure_in_HSE06": {"point_group_within_0.04_Å": "m", "in_words": "One Zn has 1 N at 2.38 Å and 3 Si at 2.41 to 2.56 Å, and lies 0.30 Å from a site of Si, which in the perfect crystal has 4 neighbours at a mean 2.35 Å. One N has 3 Si at 1.89 to 1.90 Å, and lies 0.31 Å from a site of Si, which in the perfect crystal has 4 neighbours at a mean 2.35 Å. The host's other largest moves are Si by 0.38 Å, Si by 0.38 Å and Si by 0.37 Å. The largest moments, in μB, are 0.26 on Si and 0.13 on Zn.", "nearest_atoms_Å": ["Zn 0.67 -0.67 0.71", "N -0.67 0.67 -0.71", "Si -1.68 -0.58 -1.71", "Si 0.58 1.68 -1.71", "Si -1.68 1.68 0.54", "Si -0.51 -2.24 2.11", "Si 2.24 0.51 2.11", "Si 2.25 -2.25 -0.54"]}, "Bader_charges_and_volumes_in_HSE06": "Zn +0.37 e and 17.4 Å³; N -2.22 e and 17.5 Å³", "elastic_dipole_eV": {"HSE06": [-12.3, -12.3, -16.0, -3.8, 3.8, -0.5], "DD-r²SCAN": [-12.4, -12.4, -16.1, -3.9, 3.9, -0.5], "r²SCAN": [-12.0, -12.0, -15.4, -4.0, 4.0, -0.5]}, "relaxation_volume_Å3": {"HSE06": -22.1, "DD-r²SCAN": -22.1, "r²SCAN": -21.7}, "slopes_of_the_formation_energy": {"meV_per_%_of_biaxial_strain": {"(0 0 1)": {"HSE06": 128, "DD-r²SCAN": 131, "r²SCAN": 126}, "(0 1 0), (1 0 0)": {"HSE06": 192, "DD-r²SCAN": 194, "r²SCAN": 186}}, "meV_per_%_of_strain_under_uniaxial_stress": {"[1 1 0]": {"HSE06": 65, "DD-r²SCAN": 66, "r²SCAN": 64}, "[1 -1 0]": {"HSE06": 54, "DD-r²SCAN": 56, "r²SCAN": 54}, "[1 0 -1], [0 1 1]": {"HSE06": 130, "DD-r²SCAN": 132, "r²SCAN": 130}, "[1 0 1], [0 1 -1]": {"HSE06": 49, "DD-r²SCAN": 50, "r²SCAN": 45}}}}, {"charge": -1, "net_spin_μB": 0, "structure_in_HSE06": {"point_group_within_0.04_Å": "3m", "in_words": "One Zn has 3 Si at 2.36 Å and 1 N at 2.81 Å, and lies on a site of Si, which in the perfect crystal has 4 neighbours at a mean 2.35 Å. One N has 3 Si at 1.86 Å, and lies 0.42 Å from a site of Si, which in the perfect crystal has 4 neighbours at a mean 2.35 Å. The host's other largest moves are Si by 0.39 Å, Si by 0.39 Å and Si by 0.39 Å.", "nearest_atoms_Å": ["N -0.81 0.81 0.81", "Zn 0.81 -0.81 -0.81", "Si 0.49 1.75 1.75", "Si -1.75 1.75 -0.49", "Si -1.75 -0.49 1.75", "Si -0.61 -2.15 -2.15", "Si 2.15 0.61 -2.15", "Si 2.15 -2.15 0.61"]}, "Bader_charges_and_volumes_in_HSE06": "Zn +0.27 e and 18.2 Å³; N -2.27 e and 18.3 Å³", "elastic_dipole_eV": {"HSE06": [-12.0, -12.0, -12.0, 2.0, -2.0, -2.0], "DD-r²SCAN": [-12.1, -12.1, -12.1, 2.2, -2.2, -2.2], "r²SCAN": [-11.9, -11.9, -11.9, 2.1, -2.1, -2.1]}, "relaxation_volume_Å3": {"HSE06": -19.7, "DD-r²SCAN": -19.6, "r²SCAN": -19.6}, "relaxation_volume_with_the_Fermi_level_at_the_conduction_band_Å3": {"HSE06": -16.8, "DD-r²SCAN": -16.8, "r²SCAN": -16.8}, "slopes_of_the_formation_energy": {"meV_per_%_of_biaxial_strain": {"(0 0 1), (0 1 0), (1 0 0)": {"HSE06": 151, "DD-r²SCAN": 153, "r²SCAN": 150}}, "meV_per_%_of_strain_under_uniaxial_stress": {"[1 1 0], [1 0 1], [0 1 -1]": {"HSE06": 92, "DD-r²SCAN": 94, "r²SCAN": 93}, "[1 -1 0], [1 0 -1], [0 1 1]": {"HSE06": 49, "DD-r²SCAN": 49, "r²SCAN": 48}}}}], "levels": [{"transition": "(0/-1)", "above_the_valence_band_eV": {"HSE06": 0.26, "DD-r²SCAN": 0.23, "r²SCAN": 0.08}, "growth_of_its_distance_from_the_valence_band_meV_per_GPa": {"HSE06": 15, "DD-r²SCAN": 16, "r²SCAN": 13}, "growth_of_its_distance_from_the_conduction_band_meV_per_GPa": {"HSE06": -33, "DD-r²SCAN": -33, "r²SCAN": -31}}], "agreement_of_the_methods": "Each of the defect's volumes and slopes has 3 methods. Of the 14 that aren't close to zero, they agree on every sign, and their range is a median 3% of the largest size. They agree on the order of the charges' volumes.", "series_in_HSE06": {"hydrostatic_pressure": {"volume_change_%": [-1.5, 0.0, 1.5], "pressure_GPa": [1.52, 0.0, -1.42], "band_gap_eV": [1.109, 1.136, 1.162], "charge_0": {"change_in_formation_energy_meV": [-212, 0, 190], "mean_distance_from_Zn_to_its_1_nearest_N_Å": [2.304, 2.376, 2.852], "mean_distance_from_N_to_its_3_nearest_Si_Å": [1.889, 1.894, 1.869]}, "charge_-1": {"change_in_formation_energy_meV": [-199, 0, 168], "mean_distance_from_Zn_to_its_3_nearest_Si_Å": [2.374, 2.358, 2.358], "mean_distance_from_N_to_its_3_nearest_Si_Å": [1.867, 1.857, 1.857]}, "(0/-1)_above_the_valence_band_eV": [0.275, 0.263, 0.242]}, "biaxial_strain_on_(0 0 1)_unless_another_is_named": {"strain_%": [-2.0, -1.0, 0.0, 1.0, 2.0], "stress_GPa": [-3.92, -1.9, 0.0, 1.8, 3.49], "volume_change_per_unit_strain": 1.26, "band_gap_eV": [0.89, 1.015, 1.136, 0.965, 0.8], "rise_of_the_valence_top_beyond_its_mean_slope_meV": [97, 46, 0, 86, 169], "what_spin–orbit_coupling_would_add_to_that_rise_meV": [0, 0, 0, -14, -15], "charge_0": {"plane": ["(0 1 0)", "(0 1 0)", null, "(0 0 1)", "(0 0 1)"], "change_in_formation_energy_meV": [-490, -228, 0, 117, 197], "mean_distance_from_Zn_to_its_1_nearest_N_Å": [2.263, 2.308, 2.376, 2.504, 2.986], "mean_distance_from_N_to_its_3_nearest_Si_Å": [1.885, 1.891, 1.894, 1.892, 1.867]}, "charge_-1": {"change_in_formation_energy_meV": [-464, -214, 0, 52, 84], "mean_distance_from_Zn_to_its_3_nearest_Si_Å": [2.374, 2.371, 2.358, 2.357, 2.361], "mean_distance_from_N_to_its_3_nearest_Si_Å": [1.866, 1.865, 1.857, 1.857, 1.859]}, "(0/-1)_above_the_valence_band_eV": [0.289, 0.277, 0.263, 0.198, 0.15]}, "uniaxial_stress_along_[1 1 0]_unless_another_is_named": {"strain_%": [-1.0, 0.0, 1.0], "stress_GPa": [-1.76, 0.0, 1.7], "volume_change_per_unit_strain": 0.59, "band_gap_eV": [1.027, 1.136, 1.048], "rise_of_the_valence_top_beyond_its_mean_slope_meV": [74, 0, 40], "what_spin–orbit_coupling_would_add_to_that_rise_meV": [-13, 0, -5], "charge_0": {"direction": ["[1 0 -1]", null, "[1 0 1]"], "change_in_formation_energy_meV": [-158, 0, 44], "mean_distance_from_Zn_to_its_1_nearest_N_Å": [2.36, 2.376, 2.497], "mean_distance_from_N_to_its_3_nearest_Si_Å": [1.89, 1.894, 1.887]}, "charge_-1": {"direction": ["[1 1 0]", null, "[1 -1 0]"], "change_in_formation_energy_meV": [-168, 0, 1], "mean_distance_from_Zn_to_its_3_nearest_Si_Å": [2.353, 2.358, 2.351], "mean_distance_from_N_to_its_3_nearest_Si_Å": [1.853, 1.857, 1.852]}, "(0/-1)_above_the_valence_band_eV": [0.252, 0.263, 0.219]}}, "run_times": ["HSE06 relaxation and search for lower states of the perfect supercell, in the DFT code (256 atoms): 48 s on one H200.", "HSE06 relaxation and search for lower states, in the DFT code, 2 runs (256 atoms): 66 to 96 s each on one H100.", "HSE06 relaxations and searches for lower states under strain of the perfect supercell, in the DFT code, 7 runs (256 atoms): 78 to 147 s each on one H200.", "HSE06 relaxations and searches for lower states under strain, in the DFT code, 2 runs (256 atoms): 386 to 465 s each on one H100.", "DD-r²SCAN relaxation and search for lower states of the perfect supercell, in the DFT code (256 atoms): 62 s on one H200.", "DD-r²SCAN relaxation and search for lower states, in the DFT code, 2 runs (256 atoms): 68 to 103 s each on one H100.", "r²SCAN relaxation and search for lower states of the perfect supercell, in the DFT code (256 atoms): 229 s on 16 vCPUs (AMD EPYC).", "r²SCAN relaxation and search for lower states, in the DFT code, 2 runs (256 atoms): 895 to 975 s each on 16 vCPUs (AMD EPYC, Intel Xeon)."]}